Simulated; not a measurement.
{"material": "amorphous Si₉₂Al₈ oxide", "family": "silicate, aluminate and oxynitride glasses", "design": {"Al": 8, "Mg": 0, "Sr": 0, "La": 0, "Y": 0, "Sc": 0, "Ta": 0, "Ti": 0, "nitrogen": 0}, "nominal_atomic_percent": {"Si": 31.08, "Al": 2.7, "O": 66.22}, "method": "One small cell of this glass, which a learned potential quenched from the melt. r²SCAN in the DFT code relaxed the atoms without spin, in a cell whose volume the potential had set, and HSE06 was run on the result. A gap lies between a cell's highest filled and lowest empty levels at Γ, so tail and defect states count. The formation energy is from the elements' crystals and O₂ and N₂ molecules, with no correction. The quench is many orders of magnitude faster than any real melt's, and the glass has no hydrogen or pores, so a deposited film may be denser or lighter. This composition may crystallise or unmix when it is really melted.", "check_against_measurements": "None of these values has been checked against measurements.", "atoms_in_the_cell": {"Al": 2, "O": 53, "Si": 25}, "shows_crystalline_order": false, "formation_energy_ev_per_atom": -2.93, "r2scan_gap_ev": 4.993, "hse06_gap_ev": 6.104, "relaxation": {"converged": true, "steps": 6, "energy_change_ev": -0.066, "largest_force_left_ev_per_angstrom": 0.018}, "structure_from_the_learned_potential": {"cubic_cell_side_angstrom": 10.676, "positions_angstrom": {"Al": [[10.169, 1.585, 2.757], [8.962, 8.384, 8.298]], "O": [[1.625, 5.564, 4.73], [6.65, 9.966, 6.283], [1.98, 2.055, 9.901], [6.483, 2.127, 5.286], [2.617, 3.274, 5.51], [4.923, 0.353, 2.154], [9.399, 8.553, 9.914], [8.5, 2.93, 6.618], [4.167, 5.295, 5.543], [10.178, 7.096, 5.063], [9.08, 9.533, 5.118], [0.254, 5.482, 7.011], [4.214, 1.211, 8.849], [2.146, 10.167, 9.064], [0.527, 0.253, 3.048], [9.207, 1.824, 1.29], [9.841, 4.469, 4.932], [0.223, 2.159, 5.707], [1.201, 8.344, 0.211], [4.663, 8.52, 7.315], [0.106, 3.235, 2.49], [1.855, 4.504, 8.854], [3.371, 4.377, 3.187], [8.643, 4.53, 1.271], [6.127, 1.37, 0.01], [0.227, 6.485, 9.406], [4.914, 8.293, 1.844], [2.368, 4.234, 0.725], [6.994, 6.676, 1.125], [9.735, 6.892, 1.189], [4.899, 6.099, 7.906], [10.243, 8.605, 7.209], [4.489, 5.66, 1.137], [2.08, 1.465, 7.368], [7.352, 8.049, 7.866], [3.553, 7.916, 9.623], [8.865, 2.068, 4.134], [4.517, 2.942, 1.317], [3.259, 9.89, 0.634], [6.638, 2.233, 2.585], [1.021, 9.227, 5.0], [10.635, 3.658, 10.481], [6.691, 1.72, 8.064], [2.932, 9.569, 3.193], [6.091, 10.058, 8.916], [6.698, 5.949, 5.699], [2.349, 0.798, 4.856], [5.974, 3.936, 7.074], [2.363, 6.852, 7.672], [6.95, 8.194, 4.374], [8.227, 6.14, 3.35], [7.224, 0.05, 3.85], [5.629, 6.251, 3.335]], "Si": [[1.195, 5.858, 8.255], [5.538, 1.706, 1.49], [5.776, 0.953, 9.16], [10.481, 7.565, 10.573], [1.69, 10.288, 3.966], [1.547, 3.593, 10.176], [10.338, 8.622, 5.604], [8.412, 6.07, 1.722], [6.929, 6.598, 4.229], [2.502, 9.041, 10.191], [6.893, 2.662, 6.785], [4.045, 9.67, 2.012], [9.559, 2.972, 5.404], [5.422, 5.345, 6.549], [2.953, 4.634, 4.712], [3.702, 4.304, 1.612], [9.788, 3.36, 1.171], [1.837, 1.927, 5.863], [6.165, 9.12, 7.594], [0.157, 5.668, 5.402], [7.228, 1.641, 3.941], [3.86, 7.338, 8.126], [2.612, 1.038, 8.812], [7.484, 9.579, 4.94], [5.488, 6.763, 1.794]]}}, "structure_relaxed_by_dft": {"cubic_cell_side_angstrom": 10.676, "positions_angstrom": {"Al": [[10.201, 1.585, 2.718], [8.976, 8.364, 8.299]], "O": [[1.643, 5.583, 4.741], [6.639, 9.988, 6.264], [1.969, 2.067, 9.914], [6.49, 2.13, 5.286], [2.585, 3.268, 5.5], [4.924, 0.324, 2.162], [9.371, 8.53, 9.923], [8.506, 2.933, 6.614], [4.164, 5.273, 5.556], [10.188, 7.086, 5.054], [9.083, 9.516, 5.153], [0.257, 5.49, 7.019], [4.198, 1.222, 8.849], [2.126, 10.184, 9.065], [0.525, 0.241, 3.06], [9.22, 1.843, 1.282], [9.876, 4.459, 4.943], [0.211, 2.108, 5.674], [1.185, 8.372, 0.208], [4.668, 8.521, 7.303], [0.145, 3.222, 2.491], [1.852, 4.509, 8.859], [3.378, 4.367, 3.192], [8.658, 4.524, 1.323], [6.108, 1.355, 0.009], [0.243, 6.504, 9.409], [4.891, 8.27, 1.83], [2.37, 4.248, 0.727], [6.997, 6.669, 1.143], [9.745, 6.883, 1.193], [4.905, 6.11, 7.911], [10.265, 8.561, 7.218], [4.515, 5.633, 1.138], [2.062, 1.484, 7.372], [7.367, 8.087, 7.83], [3.528, 7.931, 9.602], [8.861, 2.099, 4.106], [4.49, 2.907, 1.325], [3.26, 9.902, 0.618], [6.618, 2.229, 2.581], [1.031, 9.21, 5.011], [10.642, 3.687, 10.512], [6.68, 1.73, 8.062], [2.919, 9.554, 3.18], [6.076, 10.071, 8.893], [6.678, 5.995, 5.711], [2.361, 0.775, 4.861], [5.99, 3.949, 7.075], [2.376, 6.841, 7.653], [6.95, 8.211, 4.358], [8.214, 6.143, 3.363], [7.259, 0.053, 3.833], [5.62, 6.266, 3.343]], "Si": [[1.205, 5.868, 8.263], [5.524, 1.683, 1.491], [5.757, 0.959, 9.155], [10.477, 7.57, 10.577], [1.687, 10.274, 3.971], [1.543, 3.607, 10.181], [10.345, 8.603, 5.61], [8.42, 6.069, 1.734], [6.916, 6.613, 4.232], [2.484, 9.057, 10.182], [6.903, 2.669, 6.78], [4.033, 9.649, 2.001], [9.562, 2.959, 5.394], [5.423, 5.357, 6.556], [2.949, 4.626, 4.714], [3.705, 4.293, 1.615], [9.811, 3.369, 1.201], [1.823, 1.911, 5.856], [6.163, 9.134, 7.573], [0.177, 5.665, 5.411], [7.234, 1.647, 3.934], [3.859, 7.346, 8.116], [2.592, 1.054, 8.82], [7.49, 9.584, 4.94], [5.487, 6.75, 1.8]]}}, "run_times": ["a learned potential's quench at 7 K/ps in LAMMPS, 4 melts to a run, 4 runs (400 to 402 atoms): 4,556 to 4,609 s each on 4 vCPUs (AMD EPYC).", "a learned potential's quench of 6 small cells in LAMMPS (80 atoms): 257 s on 4 vCPUs (AMD EPYC).", "r²SCAN relaxation, 6 runs (80 atoms): 20 to 43 s each on 16 vCPUs (AMD EPYC, Intel Xeon).", "r²SCAN single point, 6 runs (80 atoms): 8 to 25 s each on 16 vCPUs (AMD EPYC, Intel Xeon).", "HSE06 single point, 6 runs (80 atoms): 15 to 28 s each on 16 vCPUs (AMD EPYC)."]}